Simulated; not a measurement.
{"title": "Diffusion of Mg through HfC, as an interstitial", "series": ["Guests in HfC, between the sites", "Mg in conducting carbides, between the sites"], "method": "Plane-wave PAW DFT in our DFT code, in a neutral periodic cell of the ideal crystal, of fixed size, at 0 K, with no zero-point energy or spin–orbit coupling. The learned potential PET-OMat-S 1.0 proposed starting structures, and gives none of the values. r²SCAN relaxed them with quicker settings: a 2×2×2 k-mesh, a smearing of 0.2 eV, coarser grids, larger cores for a host's late metals, and plane waves that fade out around 390 eV. r²SCAN's energies are single points at those structures, on a 5×5×5 mesh (interpolated from a coarser one) with that cutoff at 390 eV and a search for lower electronic and magnetic states, and are extrapolated from a smearing of 0.1 eV to none. PBEsol, RPBE and optB86b-vdW gave single points on the coarse mesh, with spin only where r²SCAN has moments and with those structures stretched to each one's own lattice, and take r²SCAN's correction for the mesh.", "search": "The potential found 6 forms and tried 45 paths between them. r²SCAN then made 11 relaxations, screened the saddles that could matter by single points, and made 1 climbing-image elastic band, from bent starts. No saddle's vibrations were calculated. The search lets the guest push out a host atom that stays near, but adds no other defect to the ideal crystal. This is diffusion through the perfect lattice, while in a real film grain boundaries are often much faster.", "definitions": "The migration barrier is the highest saddle of the lowest path found on which the guest can travel without end, over the defect's lowest form. The highest saddle over the guest's own element is the solution energy plus the barrier. The guest comes from hexagonal close-packed Mg. The host's formation energy takes its carbon from diamond. A relaxation volume is by how much the defect would swell a free crystal, and directions are on the conventional cell's three axes.", "known_errors": "Interstitials' barriers in compounds haven't been checked against measurements. In tests, a final mesh 1.6 times as dense moved 9 barriers by 0.01 eV on average (0.4% of their size, and 0.03 eV at most), and 21 vacancies' formation energies by 0.03 eV on average (1.4% of their size, and 0.13 eV at most). Cells of twice the size moved 14 barriers by 0.09 eV on average (3.0% of their size, and 0.39 eV at most), and 12 vacancies' formation energies by 0.07 eV on average (2.3% of their size, and 0.29 eV at most). VASP in our DFT code's place moved 7 barriers by 0.01 eV on average (0.3% of their size, and 0.02 eV at most), and 4 vacancies' formation energies by 0.01 eV on average (0.3% of their size, and 0.02 eV at most). The search can miss a lower path or form. Of 53 routes that a test searched again, twice as hard and with other potentials, 4 ended with a saddle or a resting form over 0.1 eV lower, and 2 with one that much higher, by up to 23% of the barrier. ", "host": {"name": "HfC", "structure": "rock salt", "space_group": "Fm-3m (225)", "r²SCAN lattice constants, Å": [4.641, 4.641, 4.641], "r²SCAN bulk modulus, GPa": 245, "supercell": "128 sites, at least 13.13 Å from their images", "formation energy, eV per atom": {"r²SCAN": -1.14, "PBEsol": -1.0, "RPBE": -0.97, "optB86b-vdW": -1.05}, "r²SCAN mean Bader charges, e": {"Hf": 2.07, "C": -2.07}, "r²SCAN chemical potentials, in eV from the pure elements'": {"Hf-rich (where C vacancies cost nothing)": {"Hf": -0.84, "C": -1.44}, "C-rich": {"Hf": -2.28, "C": 0.0}}}, "values": {"migration barrier, eV": {"r²SCAN": 1.62, "PBEsol": 1.56, "RPBE": 1.49, "optB86b-vdW": 1.57}, "solution energy, eV": {"r²SCAN": 7.69, "PBEsol": 7.93, "RPBE": 7.71, "optB86b-vdW": 7.73}, "highest saddle over the guest's own element, eV": {"r²SCAN": 9.31, "PBEsol": 9.49, "RPBE": 9.2, "optB86b-vdW": 9.3}, "directions": "That barrier is for travel in all three dimensions.", "agreement": "r²SCAN, PBEsol, RPBE and optB86b-vdW put the migration barrier from 1.49 to 1.62 eV, a spread of 8% of r²SCAN's value."}, "rates": {"about": "Each is log₁₀ of a rate in s⁻¹, as ν exp(−E/kT) with that functional's energy. ν is 7.9 THz, the frequency in a sine-shaped well of the limiting hop's r²SCAN height, length and mass. That leaves out the entropy and the number of equivalent hops, which can add two or more decades, and an error of 0.1 eV is 0.75 decades at 400 °C.", "one interstitial's passages over the highest saddle": {"100 °C": {"r²SCAN": -9.0, "PBEsol": -8.2, "RPBE": -7.2, "optB86b-vdW": -8.3}, "400 °C": {"r²SCAN": 0.8, "PBEsol": 1.2, "RPBE": 1.7, "optB86b-vdW": 1.1}, "800 °C": {"r²SCAN": 5.3, "PBEsol": 5.6, "RPBE": 5.9, "optB86b-vdW": 5.5}}}, "the lowest form, in r²SCAN": {"form": "The guest lies off the sites, 2.0 Å from the nearest.", "guest's nearest atoms' distances, Å": {"C": [2.05, 2.05, 2.05, 2.06], "Hf": [2.33, 2.33, 2.34, 2.34]}, "guest's Bader charge, e": 1.54, "guest's Bader volume, Å³": 3.9, "guest's moment, μB": 0.0, "relaxation volume, Å³": 18.1, "atoms around the guest (x y z from it, Å)": "C -1.19 1.18 1.18; C 1.18 1.18 -1.19; C 1.18 -1.19 1.18; C -1.19 -1.19 -1.19; Hf 1.35 1.34 1.35; Hf -1.35 1.34 -1.35; Hf -1.35 -1.36 1.34; Hf 1.34 -1.36 -1.35"}, "the highest saddle, in r²SCAN": {"on a hop in which": "the guest moves 2.33 Å", "guest's nearest atoms' distances, Å": {"C": [1.91, 1.91], "Hf": [2.19, 2.19]}, "guest's Bader charge, e": 1.53, "guest's Bader volume, Å³": 4.3, "guest's moment, μB": 0.0, "relaxation volume, Å³": 20.3, "atoms around the guest (x y z from it, Å)": "C -1.35 0.00 -1.36; C 1.36 0.00 1.35; Hf -1.54 0.00 1.55; Hf 1.56 0.00 -1.55; C -1.17 2.23 1.17; C -1.17 -2.23 1.17; C 1.18 2.24 -1.18; C 1.18 -2.24 -1.18; Hf -1.18 2.29 -1.19; Hf -1.18 -2.29 -1.19; Hf 1.20 2.29 1.18; Hf 1.20 -2.29 1.18"}, "path": {"about": "Energies here are r²SCAN's with the quicker settings, over form A, which is the lowest with the final ones. These hops can be repeated without end, and each round advances the guest by 1.64 Å along [1 -1 0] on average.", "forms": {"A": {"energy, eV": 0.0, "form": "The guest lies off the sites, 2.0 Å from the nearest."}}, "hops": [{"from": "A", "to": "A", "in which": "the guest moves 2.33 Å", "top, eV": 1.69}]}, "run_times": ["r²SCAN relaxation of the perfect supercell, in our DFT code (128 atoms): 133 s on 16 vCPUs (AMD EPYC).", "r²SCAN single points at the full cutoff, on the fine mesh with a search for lower electronic states, and on the coarse mesh, in our DFT code (128 atoms): 695 s on 32 vCPUs (AMD EPYC).", "single points in PBEsol, RPBE, optB86b-vdW, in our DFT code (128 atoms): 339 s on 8 vCPUs (AMD EPYC).", "relaxations of a reference crystal or molecule in each functional, in our DFT code, 8 runs (2 to 8 atoms): 4 to 20 s each on 8 vCPUs (AMD EPYC).", "a search for forms and paths with the learned potential PET-OMat-S 1.0, which only proposes structures (129 atoms): 584 s on 8 vCPUs (AMD EPYC).", "a stretch of the search for the lowest path, which is many r²SCAN relaxations and elastic bands, in our DFT code (129 atoms): 72 s on one H100.", "r²SCAN single points at the full cutoff, on the fine mesh with a search for lower electronic states, and on the coarse mesh, in our DFT code, 2 runs (129 atoms): 39 to 44 s each on one H100.", "single points in PBEsol, RPBE, optB86b-vdW, in our DFT code (129 atoms): 22 s on one H100."]}